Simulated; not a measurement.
{"title": "Ordered monolayers of R–NH₂ (R = dodecyl) on bare hexagonal La₂O₃(0001)", "method": "Plane-wave PAW DFT in VASP 6.6.1, at 0 K with no vibrations. rev-vdW-DF2 relaxed the structures, and r²SCAN+rVV10, optB88-vdW and BEEF-vdW are single points on those. The three vdW-DFs use VASP's recommended PAW datasets at 500 eV, and r²SCAN+rVV10 harder ones at 600 eV. The single points have real-space projectors, a dipole correction and on a metal a finer mesh of k-points than the relaxations. Smearing is Gaussian, of 0.15 eV on a metal and otherwise 0.03, and energies are extrapolated to none. At each density, rigid molecules with extended chains were packed from random starts, the learned potential PET-MAD-S with D3 relaxed and varied the best of those, and DFT relaxed the lowest few. The free molecule is the lowest of up to four conformers, with its chain extended. A second search on the potential began from the lowest arrangements of the heads and their protons that it had found with ethyl tails.", "known_errors": "This kind of calculation missed our marks against measured monolayers, each of which was compared at its measured density, or else at the one with the lowest energy per molecule. For 33 layers the change of work function was off by 0.5 to 0.6 eV (69 to 87%, by the functional), mostly too negative, which is about as poor as guessing one value. Only 8 of those were measured from a clean face, and there rev-vdW-DF2 was off by 0.4 eV (56%). The tilts of 22 were off by 23° (109%), mostly too large. The thicknesses of 13 were off by 18%, and the densities of 18 by 19%, both mostly too small. The energies are unchecked. A second, harder search of 55 random layers found a packing over 0.1 eV lower for 3 of them, by up to 0.3 eV (16%). It moved their changes of work function, which depend strongly on the packing, by about 0.14 eV (12%) on average, and by up to 1.6 eV. Finer k-points moved 16 layers' energies by at most 0.02 eV (0.3% on average). The layer is a perfect crystal with at most three molecules in its cell, on a flat face. So small a cell can space the heads unevenly, which overstates a layer's crowding. A real layer has disordered chains, domains and pinholes, and may rebuild the face, as thiolates do on Cu, Ag and Au by binding adatoms. The search started from the stated form of the head, with acidic protons free to move, so another form may be lower. No barrier to forming the layer, or to its falling apart, was calculated. The energies leave out the entropy that a gas loses on binding, and any solvent, so they don't by themselves say which density forms. ", "face": {"name": "bare hexagonal La₂O₃(0001)", "made": "The slab was cut from the bulk crystal, with 2 layers of five planes, of which the lowest is held. Its back is bare and relaxed. It keeps the lattice constants of r²SCAN+rVV10, and was relaxed again in each layer's own cell."}, "molecule": {"formula": "C₁₂H₂₇N", "smiles": "NCCCCCCCCCCCC", "R": "dodecyl"}, "equation": "R–NH₂ → RNH₂*", "notation": "* marks what is on the face, and a negative energy is downhill from the clean face and the gas. A tilt is from the face's normal, and the thickness runs from the clean face's highest atom to each molecule's highest, both other than H, and is averaged over the cell's molecules. The change of work function is that of the vacuum level over the face, against that under the slab. It leaves out band bending.", "layers": [{"molecules_per_nm²": 4.99, "area_per_molecule_Å²": 20.0, "molecules_in_the_cell": 2, "k_points": "3×3", "energy_per_area_in_rev-vdW-DF2_eV_per_nm²": -6.2, "thickness_Å": 13.7, "gauche_bonds_within_the_cell's_tails": 0, "each_molecule's_bonds_to_the_face_Å": ["N–La 2.97", "N–La 2.78"], "packings_relaxed_with_the_potential": 240, "DFT's_other_packings_above_it_eV_per_molecule": [0.0, 0.06, 0.14]}, {"molecules_per_nm²": 3.74, "area_per_molecule_Å²": 26.7, "molecules_in_the_cell": 2, "k_points": "3×3", "energy_per_area_in_rev-vdW-DF2_eV_per_nm²": -6.1, "thickness_Å": 11.5, "gauche_bonds_within_the_cell's_tails": 0, "each_molecule's_bonds_to_the_face_Å": ["N–La 2.74", "N–La 2.74"], "packings_relaxed_with_the_potential": 239, "DFT's_other_packings_above_it_eV_per_molecule": [0.02, 0.02, 0.18]}, {"molecules_per_nm²": 2.99, "area_per_molecule_Å²": 33.4, "molecules_in_the_cell": 2, "k_points": "2×3", "energy_per_area_in_rev-vdW-DF2_eV_per_nm²": -4.8, "thickness_Å": 9.8, "gauche_bonds_within_the_cell's_tails": 0, "each_molecule's_bonds_to_the_face_Å": ["N–La 2.74", "N–La 2.71"], "packings_relaxed_with_the_potential": 240, "DFT's_other_packings_above_it_eV_per_molecule": [0.04, 0.09]}], "between_the_densities": {"molecules_per_nm²_with_the_lowest_energy_per_molecule": {"rev-vdW-DF2": 3.74, "r²SCAN+rVV10": 3.74, "optB88-vdW": 3.74, "BEEF-vdW": 2.99}, "one_density_is_within_0.05_eV_of_the_lowest_in_every_method": false, "energy_of_each_added_molecule_eV": {"from 2.99 to 3.74 per nm²": {"rev-vdW-DF2": -1.8, "r²SCAN+rVV10": -1.9, "optB88-vdW": -2.3, "BEEF-vdW": -0.9}}, "note": "An added molecule's energy is a small difference between two layers, which magnifies their errors several times."}, "structure_of_one_layer": {"molecules_per_nm²": 4.99, "cell_Å": [[-5.893, -3.402, 0.0], [0.0, -6.805, 0.0], [0.0, 0.0, 48.0]], "atoms_Å": ["O -1.97 -5.67 1.00 held", "La -3.93 -4.54 1.60 held", "O -3.93 -6.80 3.11 held", "La -1.97 -5.67 4.59 held", "O -3.93 -4.54 5.24 held", "O -2.00 -5.66 7.06", "La -3.95 -4.53 7.71", "O -3.95 -6.95 9.20", "La -1.94 -5.70 10.58", "O -3.91 -4.56 11.04", "O -0.00 -2.27 1.00 held", "La -1.97 -1.14 1.60 held", "O -1.97 -3.40 3.11 held", "La -0.00 -2.27 4.59 held", "O -1.97 -1.14 5.24 held", "O 0.02 -2.26 7.02", "La -1.96 -1.15 7.68", "O -1.86 -3.32 9.18", "La -0.03 -2.29 10.73", "O -1.95 -1.11 11.41", "O -3.93 -2.27 1.00 held", "La -0.00 -4.54 1.60 held", "O -0.00 -6.80 3.11 held", "La -3.93 -2.27 4.59 held", "O -0.00 -4.54 5.24 held", "O -3.93 -2.30 7.02", "La 0.01 -4.54 7.69", "O -0.09 0.04 9.15", "La -3.90 -2.23 10.73", "O -0.08 -4.56 11.41", "N 0.75 -2.70 13.57", "C 2.17 -2.77 13.99", "C 2.39 -2.75 15.50", "C 3.87 -2.77 15.92", "C 4.06 -2.73 17.45", "C 5.52 -2.75 17.91", "C 5.70 -2.73 19.43", "C 7.16 -2.74 19.87", "C 7.36 -2.73 21.39", "C 8.83 -2.74 21.82", "C 9.04 -2.73 23.34", "C 10.51 -2.73 23.75", "C 10.75 -2.73 25.26", "H 0.15 -2.35 14.32", "H 0.40 -3.61 13.25", "H 2.62 -3.67 13.53", "H 2.72 -1.92 13.54", "H 1.91 -1.85 15.92", "H 1.87 -3.60 15.97", "H 4.36 -3.67 15.50", "H 4.39 -1.91 15.46", "H 3.56 -1.84 17.86", "H 3.53 -3.59 17.90", "H 6.05 -1.89 17.47", "H 6.02 -3.64 17.50", "H 5.17 -3.59 19.87", "H 5.19 -1.84 19.85", "H 7.67 -3.63 19.45", "H 7.69 -1.87 19.43", "H 6.84 -3.60 21.84", "H 6.85 -1.85 21.82", "H 9.33 -3.62 21.39", "H 9.34 -1.86 21.38", "H 8.53 -3.61 23.79", "H 8.54 -1.85 23.78", "H 11.01 -3.61 23.30", "H 11.02 -1.86 23.29", "H 10.30 -3.62 25.74", "H 11.82 -2.73 25.50", "H 10.30 -1.84 25.73", "N -4.68 -9.69 13.31", "C -4.42 -9.54 14.74", "C -2.93 -9.58 15.06", "C -2.67 -9.54 16.57", "C -1.20 -9.56 16.96", "C -0.98 -9.54 18.47", "C 0.48 -9.55 18.89", "C 0.68 -9.53 20.41", "C 2.14 -9.54 20.84", "C 2.34 -9.54 22.36", "C 3.81 -9.54 22.79", "C 4.00 -9.54 24.31", "C 5.47 -9.54 24.74", "H -5.60 -9.31 13.05", "H -4.66 -10.68 13.03", "H -4.84 -8.58 15.07", "H -4.94 -10.31 15.35", "H -2.49 -10.49 14.63", "H -2.43 -8.74 14.55", "H -3.15 -8.64 17.00", "H -3.19 -10.39 17.05", "H -0.71 -10.45 16.52", "H -0.68 -8.69 16.50", "H -1.51 -10.40 18.92", "H -1.48 -8.65 18.90", "H 1.01 -8.69 18.45", "H 0.98 -10.44 18.47", "H 0.17 -8.65 20.83", "H 0.16 -10.40 20.85", "H 2.66 -8.67 20.40", "H 2.65 -10.43 20.41", "H 1.83 -8.65 22.79", "H 1.82 -10.41 22.80", "H 4.32 -8.67 22.35", "H 4.31 -10.42 22.35", "H 3.49 -8.66 24.74", "H 3.49 -10.41 24.74", "H 6.00 -8.65 24.36", "H 5.57 -9.54 25.84", "H 6.00 -10.42 24.36"]}, "run_times": ["rev-vdW-DF2 relaxation of a molecule in VASP, with the learned potential PET-MAD-S choosing the steps, 2 runs (40 atoms): 335 to 375 s each on 32 vCPUs (AMD EPYC).", "single points of a molecule in VASP, in rev-vdW-DF2, optB88-vdW, BEEF-vdW (40 atoms): 439 s on 32 vCPUs (AMD EPYC).", "single points of a molecule in VASP, in r²SCAN+rVV10 (40 atoms): 391 s on 32 vCPUs (AMD EPYC).", "search over packings with the learned potential PET-MAD-S and D3, 19 runs (50 to 130 atoms): 179 to 714 s each on 32 vCPUs (AMD EPYC, Intel Xeon).", "rev-vdW-DF2 relaxation in VASP, with the learned potential PET-MAD-S choosing the steps, 11 runs (110 to 130 atoms): 992 to 3,580 s each on 32 vCPUs (AMD EPYC, Intel Xeon).", "rev-vdW-DF2 relaxation in VASP, with the learned potential PET-MAD-S choosing the steps, 7 runs (30 to 50 atoms): 948 to 1,783 s each on 16 vCPUs (AMD EPYC, Intel Xeon).", "single points in VASP, in rev-vdW-DF2, optB88-vdW, BEEF-vdW, 3 runs (110 to 130 atoms): 1,123 to 6,558 s each on 32 vCPUs (AMD EPYC).", "single points in VASP, in r²SCAN+rVV10, 6 runs (30 to 130 atoms): 832 to 4,223 s each on 32 vCPUs (AMD EPYC, Intel Xeon).", "single points in VASP, in rev-vdW-DF2, with spin, 3 runs (110 to 130 atoms): 960 to 2,058 s each on 32 vCPUs (AMD EPYC).", "single points in VASP, in rev-vdW-DF2, optB88-vdW, BEEF-vdW, 3 runs (30 to 50 atoms): 2,326 to 3,701 s each on 16 vCPUs (AMD EPYC)."]}